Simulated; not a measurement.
{"material": "Im-3m Ta(110) on F-43m AlAs(110)", "family": "metals on semiconductors and insulators", "design": {"substrate": "AlAs", "film": "Ta", "fit": 1}, "method": "One abrupt interface between two stoichiometric slabs in vacuum, at 0 K, with the film strained to the substrate. Indices are on the axes of each space group's standard setting. Each crystal was relaxed beforehand in r²SCAN+rVV10 in VASP. The learned potential PET-MAD ranked its faces and endings, and with D3 chose the arrangement, and but for magnetic metals and some other magnets set the film's thinning and inner displacements and each slab's far face, which DFT holds as they are. r²SCAN+rVV10 in our DFT code (PAW, 480 eV, dipole correction) relaxed up to 6 Å on each side of the interface, and the same atoms of each slab alone, for up to three pairs of endings. The values are those of the pair with the highest work of separation less the cost of its two cuts, which is the potential's less what the bare slabs gain in DFT. Band edges are those of the unstrained bulk crystals in HSE06, plus any spin–orbit shift from r²SCAN in VASP, lined up by the atoms' potentials in each slab's middle, and followed to the interface along any field there.", "check_against_measurements": {"summary": "The barriers were compared with published measurements on 249 pairs, whatever face was measured and with a pair's two barriers related by its measured gap, and were 0.45 eV off for electrons and 0.53 for holes (root mean square), with the largest misses on wide gaps. Their differences between two substrates under one metal beat predicting none, though for electrons only narrowly without the gaps of over 5 eV, but those between two metals on one substrate didn't: they were 0.44 eV off against 0.38, though 70% of those measured at 0.2 eV or more had the right sign. The works were compared with those of 62 pairs, mostly from liquid drops on ceramics or glass and then raised by 28% (the median by which the solid metals' calculated surface energies exceed their liquids' measured surface tensions), and were 0.76 J/m² too high on average, most of all on nitrides, SiC and diamond, and their differences were worse than predicting none (1.04 against 0.54 J/m²). The dipole is unchecked. Where two metals' barriers were calculated to differ by 0.65 eV or more, the measured difference was typically a third of that, so a ranking of metals is the calculation's, and may not hold in real contacts. The 25 electron barriers that were calculated at 0.6 eV or less, with 1.5 eV or more for holes, were 0.5 eV too low on average. About a fifth of the library was added after this comparison: most of its magnets, ordered alloys and semimetals, every crystal of over 24 atoms, and those with Pr, Nd or a noble gas. Eleven electron barriers with those metals, seven of them Cr's, were then 0.77 eV off, or 0.43 without Cr on BN, which was 2.2 eV too low. Three more were stopped unfinished.", "properties": {"electron barrier": {"bar": "missed, with an error in a change of substrate of 0.63 eV, against a bar of 0.40 and 1.31 for predicting no change", "least_change_taken_as_resolved": "0.65 eV"}, "hole barrier": {"bar": "missed, with an error in a change of substrate of 0.80 eV, against a bar of 0.40 and 1.71 for predicting no change", "least_change_taken_as_resolved": "0.8 eV"}}, "failed": {"a barrier's change between two metals on one substrate": "an error of 0.44 eV, against a bar of 0.40 and 0.38 for predicting no change", "work of separation": "an error in a change of 1.04 J/m², against a bar of 0.45 and 0.54 for predicting no change"}}, "known_limit": "Against measurements of liquid metals on crystals with a gap, this method's works of separation did worse than predicting no change. They are those of ideal, clean faces, and can be many times the measured ones, above all on diamond, SiC and nitrides. Our DFT code often warns that a k-mesh, which is shifted off Γ, lacks the crystal's symmetry. For 107 bulk crystals with that warning, the HSE06 gaps were within 0.1 eV of VASP's. Its effect on the slabs is untested.", "warnings": ["Nothing tests how far the two crystals would react in time, or whether this interface could be grown. Other faces, endings or oxygen contents can give very different values."], "substrate": {"formula": "AlAs", "space_group": "F-43m", "lattice_lengths_A": [5.667, 5.667, 5.667], "face": "(110)", "cells_in_the_ending": 1, "outer_planes_before_relaxing": "AlAs, AlAs at 2.0 Å", "on_the_relaxed_bare_face": "each element's outermost atom lies at a depth of 0.0 Å for As and 0.7 Å for Al", "hse06_gap_eV": 1.98, "r2scan_rvv10_gap_without_spin_orbit_coupling_eV": 1.76, "spin_orbit_coupling_included": true, "bare_ionisation_energy_eV": 5.74, "bare_electron_affinity_eV": 3.76}, "film": {"formula": "Ta", "space_group": "Im-3m", "lattice_lengths_A": [3.294, 3.294, 3.294], "face": "(110)", "cells_in_the_ending": 1, "outer_planes_before_relaxing": "Ta, Ta at 2.3 Å", "note": "The lattice lengths are the unstrained crystal's, and the bare levels the strained film's.", "bare_work_function_eV": 4.97}, "fit": "6 cells of Ta(110) on 2 of AlAs(110), with [1-1-1] along [001], in 45.4 Å² and 66 atoms; the film is strained by −0.7% and −0.7% in the plane and +0.8% along its normal", "values": {"electron_barrier_eV": 0.73, "hole_barrier_eV": 1.25, "work_of_separation_J_per_m2": 2.64, "shortest_distance_across_A": 2.61, "interface_dipole_eV": 0.48}, "standard_errors": {}, "definitions": {"electron_barrier_eV": "The substrate's conduction edge less the Fermi level.", "hole_barrier_eV": "The Fermi level less the substrate's valence edge.", "work_of_separation_J_per_m2": "The energy to part the interface into two relaxed slabs, with the film still strained.", "shortest_distance_across_A": "The shortest distance between an atom of the substrate and one of the film.", "interface_dipole_eV": "How far joining raises the film's levels against the substrate's, from where a common vacuum level puts them."}, "search": ["the learned potential PET-MAD, with D3's dispersion, relaxed 32 placings, and has a work of separation of 2.60 J/m² for this one", "AlAs ends, before relaxing and in one cell of its face, in AlAs, AlAs at 2.0 Å"], "other_endings": [], "bonding": "shortest distance across 2.61 Å (Ta–Al, the film's atom first); contacts within 1.17 times their covalent radii and 0.7 Å of both atoms' shortest: Ta–Al 17.6 per nm² at 2.61–3.30 Å, Ta–As 13.2 per nm² at 2.61–2.74 Å", "structure": {"cell_A": [[0.0, 5.667, 0.0], [-8.015, 0.0, 0.0], [0.0, 0.0, 40.96]], "symbols": "Al As Al As Al As Al As Al As Al As Al As Al As Al As Al As Al As Al As Al As Al As Al As Al As Al As Al As Ta Ta Ta Ta Ta Ta Ta Ta Ta Ta Ta Ta Ta Ta Ta Ta Ta Ta Ta Ta Ta Ta Ta Ta Ta Ta Ta Ta Ta Ta", "substrate_atoms": 36, "positions_from_the_learned_potential_A": [[-4.01, 5.24, 7.32], [-2.01, 4.08, 6.64], [-2.0, 2.85, 8.76], [-4.01, 1.43, 8.88], [-4.01, 5.65, 10.88], [-2.0, 4.22, 10.84], [-2.0, 2.83, 12.86], [-4.01, 1.42, 12.86], [-4.01, 0.0, 14.87], [-2.0, 4.25, 14.87], [-2.0, 2.83, 16.87], [-4.01, 1.42, 16.87], [-4.05, 5.64, 18.83], [-1.99, 4.31, 18.84], [-1.93, 2.78, 20.7], [-4.01, 1.51, 20.72], [-3.9, 0.73, 22.97], [-1.65, 3.58, 22.97], [-0.0, 5.24, 7.32], [-6.01, 4.08, 6.64], [-6.01, 2.85, 8.76], [-0.0, 1.43, 8.88], [-8.01, 5.65, 10.88], [-6.01, 4.22, 10.84], [-6.01, 2.83, 12.86], [0.0, 1.42, 12.86], [0.0, 0.0, 14.87], [-6.01, 4.25, 14.87], [-6.01, 2.83, 16.87], [-8.01, 1.42, 16.87], [-7.98, 0.0, 18.86], [-6.04, 4.21, 18.91], [-6.03, 2.89, 20.99], [-7.99, 1.32, 20.92], [-1.05, 0.39, 22.97], [-5.97, 4.38, 22.97], [-5.16, 2.98, 34.32], [-6.5, 2.04, 32.09], [-5.16, 2.98, 29.72], [-6.48, 2.03, 27.4], [-5.18, 2.83, 25.02], [-7.83, 3.92, 34.32], [-1.15, 2.98, 32.09], [-7.83, 3.92, 29.72], [-1.16, 3.0, 27.31], [-7.82, 3.99, 24.9], [-2.49, 4.87, 34.32], [-3.82, 3.93, 32.09], [-2.49, 4.87, 29.72], [-3.84, 3.91, 27.36], [-2.52, 4.92, 25.05], [-5.16, 0.14, 34.32], [-6.5, 4.87, 32.09], [-5.16, 0.15, 29.72], [-6.53, 4.85, 27.36], [-5.19, 0.04, 25.11], [-7.83, 1.09, 34.32], [-1.15, 0.15, 32.09], [-7.83, 1.09, 29.72], [-1.16, 0.16, 27.37], [-7.76, 1.17, 25.21], [-2.49, 2.03, 34.32], [-3.82, 1.09, 32.09], [-2.49, 2.04, 29.72], [-3.8, 1.09, 27.37], [-2.48, 2.06, 24.96]], "relaxed_positions_A": [[-4.01, 5.24, 7.32], [-2.01, 4.08, 6.64], [-2.0, 2.85, 8.76], [-4.01, 1.43, 8.88], [-4.01, 5.65, 10.88], [-2.0, 4.22, 10.84], [-2.0, 2.83, 12.86], [-4.01, 1.42, 12.86], [-4.01, 0.0, 14.87], [-2.0, 4.25, 14.87], [-2.0, 2.83, 16.87], [-4.01, 1.42, 16.87], [-4.06, 5.63, 18.84], [-2.0, 4.31, 18.84], [-1.95, 2.78, 20.71], [-4.04, 1.51, 20.72], [-3.84, 0.71, 22.97], [-1.7, 3.58, 23.0], [-0.0, 5.24, 7.32], [-6.01, 4.08, 6.64], [-6.01, 2.85, 8.76], [-0.0, 1.43, 8.88], [-8.01, 5.65, 10.88], [-6.01, 4.22, 10.84], [-6.01, 2.83, 12.86], [0.0, 1.42, 12.86], [0.0, 0.0, 14.87], [-6.01, 4.25, 14.87], [-6.01, 2.83, 16.87], [-8.01, 1.42, 16.87], [-7.99, 0.01, 18.87], [-6.05, 4.2, 18.91], [-6.05, 2.9, 21.03], [-8.01, 1.33, 20.93], [-1.01, 0.37, 23.0], [-5.96, 4.39, 23.02], [-5.14, 2.96, 34.35], [-6.48, 2.02, 32.13], [-5.14, 2.97, 29.75], [-6.46, 2.02, 27.47], [-5.17, 2.88, 25.07], [-7.81, 3.91, 34.35], [-1.13, 2.97, 32.13], [-7.81, 3.91, 29.75], [-1.13, 2.99, 27.38], [-7.82, 3.96, 24.94], [-2.47, 4.85, 34.35], [-3.81, 3.91, 32.13], [-2.47, 4.86, 29.75], [-3.82, 3.91, 27.42], [-2.51, 4.92, 25.09], [-5.14, 0.13, 34.35], [-6.48, 4.86, 32.13], [-5.14, 0.13, 29.75], [-6.5, 4.84, 27.41], [-5.15, 0.09, 25.13], [-7.81, 1.08, 34.35], [-1.13, 0.13, 32.13], [-7.81, 1.08, 29.75], [-1.14, 0.15, 27.43], [-7.74, 1.14, 25.27], [-2.47, 2.02, 34.35], [-3.81, 1.08, 32.13], [-2.47, 2.02, 29.75], [-3.79, 1.09, 27.42], [-2.46, 2.04, 25.0]], "largest_force_eV_per_A": 0.03}, "run_times": ["structure search with the learned potential PET-MAD and D3 (66 atoms): 120 s on 16 vCPUs (AMD EPYC).", "r²SCAN+rVV10 potentials and edges of a bulk crystal in our DFT code (2 atoms): 4 s on 16 vCPUs (AMD EPYC).", "HSE06 band edges of a bulk crystal in our DFT code (2 atoms): 6 s on 16 vCPUs (AMD EPYC).", "r²SCAN+rVV10 relaxation of a slab in our DFT code, 3 runs (30 to 66 atoms): 17 to 99 s each on 16 vCPUs (AMD EPYC).", "r²SCAN+rVV10 single point of a slab in our DFT code, 3 runs (30 to 66 atoms): 25 to 77 s each on 16 vCPUs (AMD EPYC)."]}